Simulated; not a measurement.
{"material": "P6₃/mmc InSe(0001) on P-3m1 BaMg₂P₂(0001)", "family": "junctions of semiconductors and insulators", "design": {"substrate": "BaMg2P2", "film": "InSe", "fit": 1}, "method": "One abrupt interface between two stoichiometric slabs in vacuum, at 0 K, with the film strained to the substrate. Indices are on the axes of each space group's standard setting. Each crystal was relaxed beforehand in r²SCAN+rVV10 in VASP. The learned potential PET-MAD ranked its faces and endings, and with D3 chose the arrangement, and but for magnetic metals and some other magnets set the film's thinning and inner displacements and each slab's far face, which DFT holds as they are. r²SCAN+rVV10 in our DFT code (PAW, 480 eV, dipole correction) relaxed up to 6 Å on each side of the interface, and the same atoms of each slab alone, for up to three pairs of endings. The values are those of the pair with the highest work of separation less the cost of its two cuts, which is the potential's less what the bare slabs gain in DFT. Band edges are those of the unstrained bulk crystals in HSE06, plus any spin–orbit shift from r²SCAN in VASP, lined up by the atoms' potentials in each slab's middle, and followed to the interface along any field there.", "check_against_measurements": {"summary": "The valence offsets were compared with published measurements on 103 pairs, whatever face was measured, and the conduction offsets on 40, many of them derived from measured gaps. They were 0.91 and 0.93 eV off (root mean square). Half of the valence offsets were within 0.38 eV, but 19 missed by over 1 eV, and the worst by 3.9 eV. Sorted afterwards, those with a face that is said to be made neutral by a partly filled plane, or with a warning of a field, did no better than predicting no change, and those with a gap of over 6 eV were about 1.2 eV off. The work and the dipole are unchecked. About a fifth of the library was added after this comparison: most of its magnets, ordered alloys and semimetals, every crystal of over 24 atoms, and those with Pr, Nd or a noble gas.", "properties": {"valence offset": {"bar": "missed, with a mean error in a change of 0.92 eV, against a bar of 0.35 and 1.76 for predicting no change", "least_change_taken_as_resolved": "0.95 eV"}, "conduction offset": {"bar": "missed, with a mean error in a change of 0.70 eV, against a bar of 0.35 and 1.42 for predicting no change", "least_change_taken_as_resolved": "0.95 eV"}}}, "warnings": ["Nothing tests how far the two crystals would react in time, or whether this interface could be grown. Other faces, endings or oxygen contents can give very different values."], "caution": "Some of these results are doubtful; see the notes after them.", "substrate": {"formula": "BaMg2P2", "space_group": "P-3m1", "lattice_lengths_A": [4.35, 4.35, 7.578], "face": "(0001)", "cells_in_the_ending": 1, "outer_planes_before_relaxing": "Mg, P at 0.8 Å, Ba at 2.9 Å", "on_the_relaxed_bare_face": "each element's outermost atom lies at a depth of 0.0 Å for Mg, 0.6 Å for P and 2.7 Å for Ba", "hse06_gap_eV": 1.76, "r2scan_rvv10_gap_without_spin_orbit_coupling_eV": 1.44, "spin_orbit_coupling_included": true, "bare_ionisation_energy_eV": 4.38, "bare_electron_affinity_eV": 2.62}, "film": {"formula": "InSe", "space_group": "P6_3/mmc", "lattice_lengths_A": [4.026, 4.026, 16.911], "face": "(0001)", "cells_in_the_ending": 1, "outer_planes_before_relaxing": "Se, In at 1.3 Å", "on_the_relaxed_bare_face": "each element's outermost atom lies at a depth of 0.0 Å for Se and 1.4 Å for In", "note": "The lattice lengths are the unstrained crystal's, and the bare levels the strained film's.", "hse06_gap_eV": 1.12, "r2scan_rvv10_gap_without_spin_orbit_coupling_eV": 0.81, "spin_orbit_coupling_included": true, "bare_ionisation_energy_eV": 5.61, "bare_electron_affinity_eV": 4.48}, "fit": "9 cells of InSe(0001) on 7 of BaMg₂P₂(0001), with [2-1-10] along [5-4-10], in 114.7 Å² and 213 atoms; the film is strained by −4.7% and −4.7% in the plane and +2.6% along its normal", "values": {"valence_offset_eV": -1.06, "conduction_offset_eV": -1.69, "work_of_separation_J_per_m2": 0.33, "shortest_distance_across_A": 2.85, "interface_dipole_eV": 0.17, "alignment": "staggered (type II), with the lower conduction edge in InSe and the higher valence edge in BaMg₂P₂"}, "standard_errors": {"valence_offset_eV": 0.2, "conduction_offset_eV": 0.2, "interface_dipole_eV": 0.2}, "definitions": {"valence_offset_eV": "The film's valence edge less the substrate's.", "conduction_offset_eV": "The film's conduction edge less the substrate's.", "work_of_separation_J_per_m2": "The energy to part the interface into two relaxed slabs, with the film still strained.", "shortest_distance_across_A": "The shortest distance between an atom of the substrate and one of the film.", "interface_dipole_eV": "How far joining raises the film's levels against the substrate's, from where a common vacuum level puts them.", "standard_errors": "Rough allowances for tied endings, a field in a slab, charge in r²SCAN's bands or a semimetal's gap on the k-mesh. They aren't statistical, and leave out the method's own error."}, "search": ["the learned potential PET-MAD, with D3's dispersion, relaxed 32 placings, and has a work of separation of 0.49 J/m² for this one", "BaMg₂P₂ ends, before relaxing and in one cell of its face, in Mg, P at 0.8 Å, Ba at 2.9 Å", "InSe ends, before relaxing and in one cell of its face, in Se, In at 1.3 Å"], "other_endings": [], "bonding": "shortest distance across 2.85 Å (Se–Mg, the film's atom first); contacts within 1.17 times their covalent radii and 0.7 Å of both atoms' shortest: Se–Mg 1.7 per nm² at 2.85–3.05 Å", "structure": {"cell_A": [[-2.175, 11.302, 0.0], [-8.7, -7.534, 0.0], [0.0, 0.0, 60.48]], "symbols": "Mg P Ba P Mg Mg P Ba P Mg Mg P Ba P Mg Mg P Ba P Mg Mg P Ba P Mg Mg P Ba P Mg Mg P Ba P Mg Mg P Ba P Mg Mg P Ba P Mg Mg P Ba P Mg Mg P Ba P Mg Mg P Ba P Mg Mg P Ba P Mg Mg P Ba P Mg Mg P Ba P Mg Mg P Ba P Mg Mg P Ba P Mg Mg P Ba P Mg Mg P Ba P Mg Mg P Ba P Mg Mg P Ba P Mg Se In In Se Se In In Se Se In In Se Se In In Se Se In In Se Se In In Se Se In In Se Se In In Se Se In In Se Se In In Se Se In In Se Se In In Se Se In In Se Se In In Se Se In In Se Se In In Se Se In In Se Se In In Se Se In In Se Se In In Se Se In In Se Se In In Se Se In In Se Se In In Se Se In In Se Se In In Se Se In In Se", "substrate_atoms": 105, "positions_from_the_learned_potential_A": [[-4.36, -2.51, 7.06], [-6.53, -1.26, 7.61], [-6.52, -3.76, 9.79], [-4.35, -2.51, 11.88], [-6.52, -1.26, 12.64], [-4.35, -2.51, 14.49], [-6.52, -1.26, 15.25], [-6.52, -3.77, 17.35], [-4.35, -2.51, 19.46], [-6.52, -1.26, 20.21], [-4.35, -2.51, 22.07], [-6.52, -1.26, 22.83], [-6.52, -3.77, 24.97], [-4.35, -2.49, 27.04], [-6.54, -1.29, 27.76], [-6.53, 1.26, 7.06], [-8.7, 2.51, 7.61], [-8.7, 0.0, 9.79], [-6.52, 1.26, 11.88], [-8.7, 2.51, 12.64], [-6.52, 1.26, 14.49], [-8.7, 2.51, 15.25], [-8.7, -0.0, 17.35], [-6.52, 1.26, 19.46], [-8.7, 2.51, 20.21], [-6.52, 1.26, 22.07], [-8.7, 2.51, 22.83], [-8.69, -0.01, 24.97], [-6.51, 1.24, 27.05], [-8.68, 2.48, 27.76], [-2.18, 1.26, 7.06], [-4.35, 2.51, 7.61], [-4.35, 0.0, 9.79], [-2.17, 1.26, 11.88], [-4.35, 2.51, 12.64], [-2.17, 1.26, 14.49], [-4.35, 2.51, 15.25], [-4.35, -0.0, 17.35], [-2.17, 1.26, 19.46], [-4.35, 2.51, 20.21], [-2.17, 1.26, 22.07], [-4.35, 2.51, 22.83], [-4.35, -0.0, 24.97], [-2.19, 1.25, 27.04], [-4.37, 2.53, 27.75], [-4.36, 5.02, 7.06], [-6.53, 6.28, 7.61], [-6.52, 3.77, 9.79], [-4.35, 5.02, 11.88], [-6.52, 6.28, 12.64], [-4.35, 5.02, 14.49], [-6.52, 6.28, 15.25], [-6.52, 3.77, 17.35], [-4.35, 5.02, 19.46], [-6.52, 6.28, 20.21], [-4.35, 5.02, 22.07], [-6.52, 6.28, 22.83], [-6.53, 3.77, 24.97], [-4.35, 5.04, 27.03], [-6.51, 6.31, 27.74], [-8.71, 5.02, 7.06], [-8.7, -5.02, 7.61], [-8.7, -7.53, 9.79], [-8.7, 5.02, 11.88], [-8.7, -5.02, 12.64], [-8.7, 5.02, 14.49], [-8.7, -5.02, 15.25], [0.0, 0.0, 17.35], [-8.7, 5.02, 19.46], [-8.7, -5.02, 20.21], [-8.7, 5.02, 22.07], [-8.7, -5.02, 22.83], [-10.87, 3.77, 24.97], [-8.69, 5.02, 27.04], [-8.73, -5.02, 27.74], [-8.71, -2.51, 7.06], [-2.18, 6.28, 7.61], [-2.17, 3.77, 9.79], [-8.7, -2.51, 11.88], [-2.17, 6.28, 12.64], [-8.7, -2.51, 14.49], [-2.17, 6.28, 15.25], [-2.17, 3.77, 17.35], [-8.7, -2.51, 19.46], [-2.17, 6.28, 20.21], [-8.7, -2.51, 22.07], [-2.17, 6.28, 22.83], [-2.19, 3.77, 24.96], [-8.72, -2.52, 27.02], [-2.18, 6.29, 27.76], [-2.18, 8.79, 7.06], [-2.18, -1.26, 7.61], [-4.35, 7.54, 9.79], [-2.17, 8.79, 11.88], [-2.17, -1.26, 12.64], [-2.17, 8.79, 14.49], [-2.17, -1.26, 15.25], [-4.35, 7.53, 17.35], [-2.17, 8.79, 19.46], [-2.17, -1.26, 20.21], [-2.17, 8.79, 22.07], [-2.17, -1.26, 22.83], [-4.34, 7.55, 24.97], [-2.16, 8.78, 27.02], [-2.13, -1.25, 27.76], [-2.99, 10.25, 53.42], [-10.24, 1.04, 52.05], [-10.23, 1.04, 49.28], [-2.98, 10.25, 47.91], [-10.23, 1.04, 44.74], [-2.98, 10.25, 43.37], [-2.98, 10.25, 40.6], [-10.23, 1.04, 39.23], [-2.98, 10.25, 36.07], [-10.24, 1.04, 34.7], [-10.3, 1.06, 31.92], [-3.05, 10.27, 30.51], [-1.54, 2.71, 53.42], [-8.79, -6.5, 52.05], [-8.78, -6.49, 49.28], [-1.53, 2.72, 47.91], [-8.78, -6.49, 44.74], [-1.53, 2.71, 43.37], [-1.53, 2.71, 40.6], [-8.78, -6.49, 39.23], [-1.53, 2.71, 36.07], [-8.79, -6.5, 34.71], [-8.82, -6.49, 31.95], [-1.5, 2.74, 30.5], [-2.26, 6.48, 53.42], [-9.51, -2.73, 52.05], [-9.51, -2.73, 49.28], [-2.26, 6.48, 47.91], [-9.51, -2.73, 44.74], [-2.26, 6.48, 43.37], [-2.26, 6.48, 40.6], [-9.51, -2.73, 39.23], [-2.26, 6.48, 36.07], [-9.51, -2.73, 34.7], [-9.45, -2.73, 31.92], [-2.26, 6.45, 30.56], [-8.79, 5.22, 53.42], [-7.34, 3.55, 52.05], [-7.33, 3.55, 49.28], [-8.78, 5.23, 47.91], [-7.33, 3.55, 44.74], [-8.78, 5.23, 43.37], [-8.78, 5.23, 40.6], [-7.33, 3.55, 39.23], [-8.78, 5.22, 36.07], [-7.33, 3.55, 34.71], [-7.36, 3.53, 31.95], [-8.81, 5.23, 30.59], [-7.34, -2.31, 53.42], [-5.89, -3.98, 52.05], [-5.88, -3.98, 49.28], [-7.33, -2.31, 47.91], [-5.88, -3.98, 44.74], [-7.33, -2.31, 43.37], [-7.33, -2.31, 40.6], [-5.88, -3.98, 39.23], [-7.33, -2.31, 36.07], [-5.88, -3.98, 34.71], [-5.86, -3.99, 31.96], [-7.26, -2.29, 30.52], [-8.06, 1.46, 53.42], [-6.61, -0.22, 52.05], [-6.61, -0.21, 49.28], [-8.06, 1.46, 47.91], [-6.61, -0.22, 44.74], [-8.06, 1.46, 43.37], [-8.06, 1.46, 40.6], [-6.61, -0.21, 39.23], [-8.06, 1.46, 36.07], [-6.61, -0.21, 34.7], [-6.6, -0.18, 31.91], [-8.14, 1.47, 30.52], [-5.89, 7.74, 53.42], [-4.44, 6.06, 52.05], [-4.43, 6.06, 49.28], [-5.88, 7.74, 47.91], [-4.43, 6.06, 44.74], [-5.88, 7.74, 43.37], [-5.88, 7.74, 40.6], [-4.43, 6.06, 39.23], [-5.88, 7.73, 36.07], [-4.43, 6.06, 34.7], [-4.45, 5.97, 31.93], [-5.87, 7.63, 30.52], [-4.44, 0.2, 53.42], [-2.99, -1.47, 52.05], [-2.98, -1.47, 49.28], [-4.43, 0.2, 47.91], [-2.98, -1.47, 44.74], [-4.43, 0.2, 43.37], [-4.43, 0.2, 40.6], [-2.98, -1.47, 39.23], [-4.43, 0.2, 36.07], [-2.99, -1.48, 34.7], [-3.03, -1.51, 31.91], [-4.43, 0.19, 30.47], [-5.16, 3.97, 53.42], [-3.71, 2.29, 52.05], [-3.71, 2.3, 49.28], [-5.16, 3.97, 47.91], [-3.71, 2.3, 44.74], [-5.16, 3.97, 43.37], [-5.16, 3.97, 40.6], [-3.71, 2.3, 39.23], [-5.16, 3.97, 36.07], [-3.7, 2.29, 34.7], [-3.69, 2.25, 31.92], [-5.19, 3.88, 30.51]], "relaxed_positions_A": [[-4.36, -2.51, 7.06], [-6.53, -1.26, 7.61], [-6.52, -3.76, 9.79], [-4.35, -2.51, 11.88], [-6.52, -1.26, 12.64], [-4.35, -2.51, 14.49], [-6.52, -1.26, 15.25], [-6.52, -3.77, 17.35], [-4.35, -2.51, 19.46], [-6.52, -1.26, 20.21], [-4.35, -2.51, 22.07], [-6.52, -1.26, 22.83], [-6.53, -3.77, 24.94], [-4.35, -2.49, 27.08], [-6.54, -1.28, 27.71], [-6.53, 1.26, 7.06], [-8.7, 2.51, 7.61], [-8.7, 0.0, 9.79], [-6.52, 1.26, 11.88], [-8.7, 2.51, 12.64], [-6.52, 1.26, 14.49], [-8.7, 2.51, 15.25], [-8.7, 0.0, 17.35], [-6.52, 1.26, 19.46], [-8.7, 2.51, 20.21], [-6.52, 1.26, 22.07], [-8.7, 2.51, 22.83], [-8.7, -0.01, 24.94], [-6.51, 1.24, 27.08], [-8.69, 2.48, 27.71], [-2.18, 1.26, 7.06], [-4.35, 2.51, 7.61], [-4.35, 0.0, 9.79], [-2.17, 1.26, 11.88], [-4.35, 2.51, 12.64], [-2.17, 1.26, 14.49], [-4.35, 2.51, 15.25], [-4.35, 0.0, 17.35], [-2.17, 1.26, 19.46], [-4.35, 2.51, 20.21], [-2.17, 1.26, 22.07], [-4.35, 2.51, 22.83], [-4.35, -0.0, 24.93], [-2.19, 1.25, 27.08], [-4.36, 2.52, 27.7], [-4.36, 5.02, 7.06], [-6.53, 6.28, 7.61], [-6.52, 3.77, 9.79], [-4.35, 5.02, 11.88], [-6.52, 6.28, 12.64], [-4.35, 5.02, 14.49], [-6.52, 6.28, 15.25], [-6.52, 3.77, 17.35], [-4.35, 5.02, 19.46], [-6.52, 6.28, 20.21], [-4.35, 5.02, 22.07], [-6.52, 6.28, 22.83], [-6.53, 3.76, 24.94], [-4.35, 5.04, 27.06], [-6.51, 6.3, 27.69], [-8.71, 5.02, 7.06], [-8.7, -5.02, 7.61], [-8.7, -7.53, 9.79], [-8.7, 5.02, 11.88], [-8.7, -5.02, 12.64], [-8.7, 5.02, 14.49], [-8.7, -5.02, 15.25], [0.0, 0.0, 17.35], [-8.7, 5.02, 19.46], [-8.7, -5.02, 20.21], [-8.7, 5.02, 22.07], [-8.7, -5.02, 22.83], [-10.87, 3.77, 24.94], [-8.7, 5.02, 27.07], [-8.73, -5.02, 27.69], [-8.71, -2.51, 7.06], [-2.18, 6.28, 7.61], [-2.17, 3.77, 9.79], [-8.7, -2.51, 11.88], [-2.17, 6.28, 12.64], [-8.7, -2.51, 14.49], [-2.17, 6.28, 15.25], [-2.17, 3.77, 17.35], [-8.7, -2.51, 19.46], [-2.17, 6.28, 20.21], [-8.7, -2.51, 22.07], [-2.17, 6.28, 22.83], [-2.18, 3.77, 24.93], [-8.72, -2.52, 27.06], [-2.18, 6.29, 27.73], [-2.18, 8.79, 7.06], [-2.18, -1.26, 7.61], [-4.35, 7.54, 9.79], [-2.17, 8.79, 11.88], [-2.17, -1.26, 12.64], [-2.17, 8.79, 14.49], [-2.17, -1.26, 15.25], [-4.35, 7.53, 17.35], [-2.17, 8.79, 19.46], [-2.17, -1.26, 20.21], [-2.17, 8.79, 22.07], [-2.17, -1.26, 22.83], [-4.34, 7.54, 24.94], [-2.16, 8.79, 27.06], [-2.15, -1.25, 27.71], [-2.99, 10.24, 53.43], [-10.24, 1.03, 52.06], [-10.24, 1.03, 49.29], [-2.99, 10.24, 47.92], [-10.24, 1.03, 44.75], [-2.99, 10.24, 43.39], [-2.99, 10.24, 40.61], [-10.24, 1.03, 39.24], [-2.99, 10.24, 36.08], [-10.25, 1.03, 34.7], [-10.26, 1.06, 31.92], [-3.02, 10.26, 30.52], [-1.54, 2.7, 53.43], [-8.79, -6.51, 52.06], [-8.79, -6.5, 49.29], [-1.54, 2.71, 47.92], [-8.79, -6.5, 44.75], [-1.54, 2.7, 43.39], [-1.54, 2.7, 40.61], [-8.79, -6.5, 39.24], [-1.54, 2.7, 36.08], [-8.79, -6.51, 34.71], [-8.81, -6.49, 31.94], [-1.52, 2.72, 30.51], [-2.27, 6.47, 53.43], [-9.52, -2.74, 52.06], [-9.51, -2.74, 49.29], [-2.26, 6.47, 47.92], [-9.51, -2.74, 44.75], [-2.26, 6.47, 43.39], [-2.26, 6.47, 40.61], [-9.51, -2.74, 39.24], [-2.26, 6.47, 36.08], [-9.51, -2.74, 34.7], [-9.48, -2.75, 31.92], [-2.26, 6.46, 30.57], [-8.79, 5.21, 53.43], [-7.34, 3.54, 52.06], [-7.34, 3.54, 49.29], [-8.79, 5.22, 47.92], [-7.34, 3.54, 44.75], [-8.79, 5.22, 43.39], [-8.79, 5.22, 40.61], [-7.34, 3.54, 39.24], [-8.79, 5.21, 36.08], [-7.34, 3.54, 34.71], [-7.35, 3.53, 31.94], [-8.8, 5.22, 30.57], [-7.34, -2.32, 53.43], [-5.89, -3.99, 52.06], [-5.89, -3.99, 49.29], [-7.34, -2.32, 47.92], [-5.89, -3.99, 44.75], [-7.34, -2.32, 43.39], [-7.34, -2.32, 40.61], [-5.89, -3.99, 39.24], [-7.34, -2.32, 36.08], [-5.89, -3.99, 34.71], [-5.87, -3.99, 31.95], [-7.3, -2.3, 30.53], [-8.07, 1.45, 53.43], [-6.62, -0.23, 52.06], [-6.61, -0.22, 49.29], [-8.06, 1.45, 47.92], [-6.61, -0.23, 44.75], [-8.06, 1.45, 43.39], [-8.06, 1.45, 40.61], [-6.61, -0.23, 39.24], [-8.06, 1.45, 36.08], [-6.62, -0.22, 34.7], [-6.59, -0.21, 31.92], [-8.1, 1.46, 30.52], [-5.89, 7.72, 53.43], [-4.44, 6.05, 52.06], [-4.44, 6.05, 49.29], [-5.89, 7.73, 47.92], [-4.44, 6.05, 44.75], [-5.89, 7.73, 43.39], [-5.89, 7.73, 40.61], [-4.44, 6.05, 39.24], [-5.89, 7.72, 36.08], [-4.44, 6.04, 34.7], [-4.46, 6.01, 31.93], [-5.88, 7.69, 30.52], [-4.44, 0.19, 53.43], [-2.99, -1.48, 52.06], [-2.99, -1.48, 49.29], [-4.44, 0.19, 47.92], [-2.99, -1.48, 44.75], [-4.44, 0.19, 43.39], [-4.44, 0.19, 40.61], [-2.99, -1.48, 39.24], [-4.44, 0.19, 36.08], [-2.99, -1.49, 34.7], [-3.01, -1.48, 31.92], [-4.44, 0.19, 30.5], [-5.17, 3.96, 53.43], [-3.72, 2.28, 52.06], [-3.71, 2.29, 49.29], [-5.16, 3.96, 47.92], [-3.71, 2.29, 44.75], [-5.16, 3.96, 43.39], [-5.16, 3.96, 40.61], [-3.71, 2.29, 39.24], [-5.16, 3.96, 36.08], [-3.71, 2.28, 34.7], [-3.71, 2.26, 31.92], [-5.18, 3.92, 30.52]], "largest_force_eV_per_A": 0.016}, "notes_on_the_results": {"warnings": ["In r²SCAN's narrower gaps the two crystals' bands overlap, so charge that passes between them may make the offsets too small."]}, "run_times": ["structure search with the learned potential PET-MAD and D3 (213 atoms): 225 s on 16 vCPUs (AMD EPYC).", "r²SCAN+rVV10 potentials and edges of a bulk crystal in our DFT code, 2 runs (5 to 8 atoms): 4 to 8 s each on 16 vCPUs (AMD EPYC, Intel Xeon).", "HSE06 band edges of a bulk crystal in our DFT code, 2 runs (5 to 8 atoms): 8 to 14 s each on 16 vCPUs (AMD EPYC, Intel Xeon).", "r²SCAN+rVV10 relaxation of a slab in our DFT code, 3 runs (105 to 213 atoms): 116 to 830 s each on 16 vCPUs (AMD EPYC, Intel Xeon).", "r²SCAN+rVV10 single point of a slab in our DFT code, 3 runs (105 to 213 atoms): 82 to 594 s each on 16 vCPUs (Intel Xeon)."]}